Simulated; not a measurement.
{"material": "R3m MoS₂(0001) on Fm-3m ScN(100)", "family": "junctions of semiconductors and insulators", "design": {"substrate": "ScN", "film": "MoS2 R3m", "fit": 1}, "method": "One abrupt interface between two stoichiometric slabs in vacuum, at 0 K, with the film strained to the substrate. Indices are on the axes of each space group's standard setting. Each crystal was relaxed beforehand in r²SCAN+rVV10 in VASP. The learned potential PET-MAD ranked its faces and endings, and with D3 chose the arrangement, and but for magnetic metals and some other magnets set the film's thinning and inner displacements and each slab's far face, which DFT holds as they are. r²SCAN+rVV10 in our DFT code (PAW, 480 eV, dipole correction) relaxed up to 6 Å on each side of the interface, and the same atoms of each slab alone, for up to three pairs of endings. The values are those of the pair with the highest work of separation less the cost of its two cuts, which is the potential's less what the bare slabs gain in DFT. Band edges are those of the unstrained bulk crystals in HSE06, plus any spin–orbit shift from r²SCAN in VASP, lined up by the atoms' potentials in each slab's middle, and followed to the interface along any field there.", "check_against_measurements": {"summary": "The valence offsets were compared with published measurements on 103 pairs, whatever face was measured, and the conduction offsets on 40, many of them derived from measured gaps. They were 0.91 and 0.93 eV off (root mean square). Half of the valence offsets were within 0.38 eV, but 19 missed by over 1 eV, and the worst by 3.9 eV. Sorted afterwards, those with a face that is said to be made neutral by a partly filled plane, or with a warning of a field, did no better than predicting no change, and those with a gap of over 6 eV were about 1.2 eV off. The work and the dipole are unchecked. About a fifth of the library was added after this comparison: most of its magnets, ordered alloys and semimetals, every crystal of over 24 atoms, and those with Pr, Nd or a noble gas.", "properties": {"valence offset": {"bar": "missed, with a mean error in a change of 0.92 eV, against a bar of 0.35 and 1.76 for predicting no change", "least_change_taken_as_resolved": "0.95 eV"}, "conduction offset": {"bar": "missed, with a mean error in a change of 0.70 eV, against a bar of 0.35 and 1.42 for predicting no change", "least_change_taken_as_resolved": "0.95 eV"}}}, "known_limit": "Our DFT code often warns that a k-mesh, which is shifted off Γ, lacks the crystal's symmetry. For 107 bulk crystals with that warning, the HSE06 gaps were within 0.1 eV of VASP's. Its effect on the slabs is untested.", "warnings": ["Nothing tests how far the two crystals would react in time, or whether this interface could be grown. Other faces, endings or oxygen contents can give very different values."], "substrate": {"formula": "ScN", "space_group": "Fm-3m", "lattice_lengths_A": [4.503, 4.503, 4.503], "face": "(100)", "cells_in_the_ending": 1, "outer_planes_before_relaxing": "ScN, ScN at 2.3 Å", "on_the_relaxed_bare_face": "each element's outermost atom lies at a depth of 0.0 Å for N and 0.0 Å for Sc", "hse06_gap_eV": 0.92, "r2scan_rvv10_gap_without_spin_orbit_coupling_eV": 0.32, "spin_orbit_coupling_included": false, "bare_ionisation_energy_eV": 4.22, "bare_electron_affinity_eV": 3.3}, "film": {"formula": "MoS2", "space_group": "R3m", "lattice_lengths_A": [3.178, 3.178, 18.608], "face": "(0001)", "cells_in_the_ending": 1, "outer_planes_before_relaxing": "S, Mo at 1.6 Å", "on_the_relaxed_bare_face": "each element's outermost atom lies at a depth of 0.0 Å for S and 1.6 Å for Mo", "note": "The lattice lengths are the unstrained crystal's, and the bare levels the strained film's.", "hse06_gap_eV": 1.41, "r2scan_rvv10_gap_without_spin_orbit_coupling_eV": 1.02, "spin_orbit_coupling_included": true, "bare_ionisation_energy_eV": 5.65, "bare_electron_affinity_eV": 4.24}, "fit": "6 cells of MoS₂(0001) on 5 of ScN(100), with [1-210] along [011], in 50.7 Å² and 172 atoms; the film is strained by +0.2% and −3.6% in the plane and +1.4% along its normal", "values": {"valence_offset_eV": -0.76, "conduction_offset_eV": -0.28, "work_of_separation_J_per_m2": 0.52, "shortest_distance_across_A": 3.03, "interface_dipole_eV": 0.67, "alignment": "staggered (type II), with the lower conduction edge in MoS₂ and the higher valence edge in ScN"}, "standard_errors": {}, "definitions": {"valence_offset_eV": "The film's valence edge less the substrate's.", "conduction_offset_eV": "The film's conduction edge less the substrate's.", "work_of_separation_J_per_m2": "The energy to part the interface into two relaxed slabs, with the film still strained.", "shortest_distance_across_A": "The shortest distance between an atom of the substrate and one of the film.", "interface_dipole_eV": "How far joining raises the film's levels against the substrate's, from where a common vacuum level puts them."}, "search": ["the learned potential PET-MAD, with D3's dispersion, relaxed 32 placings, and has a work of separation of 0.88 J/m² for this one", "ScN ends, before relaxing and in one cell of its face, in ScN, ScN at 2.3 Å", "MoS₂ ends, before relaxing and in one cell of its face, in S, Mo at 1.6 Å"], "other_endings": [], "bonding": "shortest distance across 3.03 Å (S–Sc, the film's atom first); contacts within 1.17 times their covalent radii and 0.7 Å of both atoms' shortest: S–Sc 5.9 per nm² at 3.03–3.05 Å", "structure": {"cell_A": [[3.184, 0.0, 0.0], [0.0, 15.922, 0.0], [0.0, 0.0, 60.48]], "symbols": "Sc N Sc N Sc N Sc N Sc N Sc N Sc N Sc N Sc N Sc N Sc N Sc N Sc N Sc N Sc N Sc N Sc N Sc N Sc N Sc N Sc N Sc N Sc N Sc N Sc N Sc N Sc N Sc N Sc N Sc N Sc N Sc N Sc N Sc N Sc N Sc N Sc N Sc N Sc N Sc N Sc N Sc N Sc N Sc N Sc N Sc N Sc N Sc N Sc N Sc N S Mo S S Mo S S Mo S S Mo S S Mo S S Mo S S Mo S S Mo S S Mo S S Mo S S Mo S S Mo S S Mo S S Mo S S Mo S S Mo S S Mo S S Mo S S Mo S S Mo S S Mo S S Mo S S Mo S S Mo S", "substrate_atoms": 100, "positions_from_the_learned_potential_A": [[1.59, 1.59, 7.82], [0.0, 15.92, 7.8], [0.0, 0.0, 10.0], [1.59, 1.59, 9.98], [1.59, 1.59, 12.22], [0.0, 0.0, 12.22], [0.0, 0.0, 14.47], [1.59, 1.59, 14.47], [1.59, 1.59, 16.72], [0.0, 0.0, 16.72], [0.0, 15.92, 18.97], [1.59, 1.59, 18.97], [1.59, 1.59, 21.22], [0.0, 15.92, 21.22], [3.18, 0.0, 23.45], [1.59, 1.59, 23.43], [1.59, 1.59, 25.68], [3.18, 0.0, 25.67], [3.17, 0.01, 27.87], [1.59, 1.6, 27.82], [1.59, 4.78, 7.82], [0.0, 3.18, 7.8], [0.0, 3.18, 10.0], [1.59, 4.78, 9.98], [1.59, 4.78, 12.22], [3.18, 3.18, 12.22], [0.0, 3.18, 14.47], [1.59, 4.78, 14.47], [1.59, 4.78, 16.72], [0.0, 3.18, 16.72], [0.0, 3.18, 18.97], [1.59, 4.78, 18.97], [1.59, 4.78, 21.22], [0.0, 3.18, 21.22], [3.18, 3.18, 23.45], [1.59, 4.78, 23.42], [1.59, 4.78, 25.67], [3.18, 3.19, 25.67], [0.01, 3.18, 27.87], [1.58, 4.78, 27.81], [1.59, 7.96, 7.82], [0.0, 6.37, 7.8], [0.0, 6.37, 10.0], [1.59, 7.96, 9.98], [1.59, 7.96, 12.22], [3.18, 6.37, 12.22], [0.0, 6.37, 14.47], [1.59, 7.96, 14.47], [1.59, 7.96, 16.72], [0.0, 6.37, 16.72], [0.0, 6.37, 18.97], [1.59, 7.96, 18.97], [1.59, 7.96, 21.22], [0.0, 6.37, 21.22], [3.18, 6.37, 23.44], [1.59, 7.96, 23.43], [1.59, 7.96, 25.68], [3.18, 6.37, 25.67], [3.17, 6.36, 27.87], [1.61, 7.95, 27.82], [1.59, 11.14, 7.82], [0.0, 9.55, 7.8], [0.0, 9.55, 10.0], [1.59, 11.14, 9.98], [1.59, 11.15, 12.22], [3.18, 9.55, 12.22], [0.0, 9.55, 14.47], [1.59, 11.15, 14.47], [1.59, 11.15, 16.72], [0.0, 9.55, 16.72], [0.0, 9.55, 18.97], [1.59, 11.15, 18.97], [1.59, 11.15, 21.22], [0.0, 9.55, 21.22], [0.0, 9.55, 23.45], [1.59, 11.15, 23.43], [1.59, 11.15, 25.68], [0.0, 9.55, 25.68], [0.01, 9.55, 27.87], [1.58, 11.15, 27.82], [1.59, 14.33, 7.82], [0.0, 12.74, 7.8], [0.0, 12.74, 10.0], [1.59, 14.33, 9.98], [1.59, 14.33, 12.22], [3.18, 12.74, 12.22], [0.0, 12.74, 14.47], [1.59, 14.33, 14.47], [1.59, 14.33, 16.72], [0.0, 12.74, 16.72], [0.0, 12.74, 18.97], [1.59, 14.33, 18.97], [1.59, 14.33, 21.22], [0.0, 12.74, 21.22], [0.0, 12.74, 23.45], [1.59, 14.33, 23.43], [1.59, 14.33, 25.68], [0.0, 12.74, 25.68], [0.01, 12.74, 27.87], [1.6, 14.34, 27.81], [1.0, 3.29, 52.68], [1.0, 1.51, 51.11], [1.0, 3.3, 49.54], [2.59, 4.12, 46.51], [2.59, 2.34, 44.94], [2.59, 4.12, 43.37], [2.59, 2.35, 40.22], [1.0, 3.23, 38.65], [2.59, 2.35, 37.08], [1.0, 3.19, 33.95], [1.01, 1.4, 32.38], [0.99, 3.18, 30.81], [2.59, 0.64, 52.68], [2.59, 14.78, 51.11], [2.59, 0.64, 49.54], [1.0, 1.47, 46.51], [1.0, 15.61, 44.94], [1.0, 1.47, 43.37], [1.0, 15.62, 40.22], [2.59, 0.57, 38.65], [1.0, 15.62, 37.08], [2.6, 0.57, 33.99], [2.59, 14.66, 32.49], [2.61, 0.46, 30.85], [1.0, 13.91, 52.68], [1.0, 12.13, 51.11], [1.0, 13.91, 49.54], [2.59, 14.74, 46.51], [2.59, 12.96, 44.94], [2.59, 14.74, 43.37], [2.59, 12.97, 40.22], [1.0, 13.84, 38.65], [2.59, 12.97, 37.08], [1.0, 13.84, 34.1], [1.01, 12.01, 32.59], [0.99, 13.74, 30.97], [2.59, 11.25, 52.68], [2.59, 9.47, 51.11], [2.59, 11.26, 49.54], [1.0, 12.08, 46.51], [1.0, 10.3, 44.94], [1.0, 12.08, 43.37], [1.0, 10.31, 40.22], [2.59, 11.19, 38.65], [1.0, 10.31, 37.08], [2.6, 11.14, 34.16], [2.59, 9.37, 32.57], [2.61, 11.16, 31.02], [1.0, 8.6, 52.68], [1.0, 6.82, 51.11], [1.0, 8.6, 49.54], [2.59, 9.43, 46.51], [2.59, 7.65, 44.94], [2.59, 9.43, 43.37], [2.59, 7.66, 40.22], [1.0, 8.53, 38.65], [2.59, 7.66, 37.08], [1.0, 8.45, 34.11], [1.01, 6.72, 32.46], [0.99, 8.56, 30.98], [2.59, 5.95, 52.68], [2.59, 4.17, 51.11], [2.59, 5.95, 49.54], [1.0, 6.78, 46.51], [1.0, 4.99, 44.94], [1.0, 6.78, 43.37], [1.0, 5.01, 40.22], [2.59, 5.88, 38.65], [1.0, 5.01, 37.08], [2.6, 5.8, 34.01], [2.59, 4.07, 32.38], [2.61, 5.9, 30.87]], "relaxed_positions_A": [[1.59, 1.59, 7.82], [0.0, 15.92, 7.8], [0.0, 0.0, 10.0], [1.59, 1.59, 9.98], [1.59, 1.59, 12.22], [0.0, 0.0, 12.22], [0.0, 0.0, 14.47], [1.59, 1.59, 14.47], [1.59, 1.59, 16.72], [0.0, 0.0, 16.72], [0.0, 15.92, 18.97], [1.59, 1.59, 18.97], [1.59, 1.59, 21.22], [0.0, 15.92, 21.22], [3.19, 0.0, 23.46], [1.59, 1.59, 23.46], [1.6, 1.59, 25.7], [3.19, 0.0, 25.71], [3.17, 0.01, 27.91], [1.59, 1.6, 27.88], [1.59, 4.78, 7.82], [0.0, 3.18, 7.8], [0.0, 3.18, 10.0], [1.59, 4.78, 9.98], [1.59, 4.78, 12.22], [3.18, 3.18, 12.22], [0.0, 3.18, 14.47], [1.59, 4.78, 14.47], [1.59, 4.78, 16.72], [0.0, 3.18, 16.72], [0.0, 3.18, 18.97], [1.59, 4.78, 18.97], [1.59, 4.78, 21.22], [0.0, 3.18, 21.22], [3.19, 3.18, 23.46], [1.59, 4.78, 23.46], [1.59, 4.78, 25.71], [3.19, 3.18, 25.71], [0.02, 3.18, 27.9], [1.59, 4.77, 27.88], [1.59, 7.96, 7.82], [0.0, 6.37, 7.8], [0.0, 6.37, 10.0], [1.59, 7.96, 9.98], [1.59, 7.96, 12.22], [3.18, 6.37, 12.22], [0.0, 6.37, 14.47], [1.59, 7.96, 14.47], [1.59, 7.96, 16.72], [0.0, 6.37, 16.72], [0.0, 6.37, 18.97], [1.59, 7.96, 18.97], [1.59, 7.96, 21.22], [0.0, 6.37, 21.22], [3.19, 6.37, 23.46], [1.59, 7.96, 23.46], [1.6, 7.96, 25.71], [3.18, 6.37, 25.71], [3.17, 6.36, 27.91], [1.61, 7.95, 27.88], [1.59, 11.14, 7.82], [0.0, 9.55, 7.8], [0.0, 9.55, 10.0], [1.59, 11.14, 9.98], [1.59, 11.15, 12.22], [3.18, 9.55, 12.22], [0.0, 9.55, 14.47], [1.59, 11.15, 14.47], [1.59, 11.15, 16.72], [0.0, 9.55, 16.72], [0.0, 9.55, 18.97], [1.59, 11.15, 18.97], [1.59, 11.15, 21.22], [0.0, 9.55, 21.22], [0.0, 9.55, 23.47], [1.59, 11.15, 23.46], [1.6, 11.15, 25.71], [0.0, 9.55, 25.72], [0.01, 9.55, 27.9], [1.58, 11.15, 27.89], [1.59, 14.33, 7.82], [0.0, 12.74, 7.8], [0.0, 12.74, 10.0], [1.59, 14.33, 9.98], [1.59, 14.33, 12.22], [3.18, 12.74, 12.22], [0.0, 12.74, 14.47], [1.59, 14.33, 14.47], [1.59, 14.33, 16.72], [0.0, 12.74, 16.72], [0.0, 12.74, 18.97], [1.59, 14.33, 18.97], [1.59, 14.33, 21.22], [0.0, 12.74, 21.22], [0.0, 12.74, 23.46], [1.59, 14.33, 23.46], [1.6, 14.33, 25.71], [0.0, 12.74, 25.72], [0.01, 12.74, 27.9], [1.61, 14.34, 27.88], [0.99, 3.3, 52.79], [0.99, 1.52, 51.22], [0.99, 3.3, 49.65], [2.58, 4.13, 46.61], [2.58, 2.35, 45.04], [2.58, 4.13, 43.47], [2.58, 2.36, 40.32], [0.99, 3.23, 38.75], [2.58, 2.36, 37.18], [0.97, 3.2, 33.94], [0.99, 1.4, 32.39], [0.96, 3.18, 30.8], [2.58, 0.65, 52.79], [2.58, 14.79, 51.22], [2.58, 0.65, 49.65], [0.99, 1.48, 46.61], [0.99, 15.62, 45.04], [0.99, 1.48, 43.47], [0.99, 15.63, 40.32], [2.58, 0.58, 38.75], [0.99, 15.63, 37.18], [2.58, 0.58, 33.99], [2.57, 14.67, 32.51], [2.59, 0.47, 30.85], [0.99, 13.92, 52.79], [0.99, 12.13, 51.22], [0.99, 13.92, 49.65], [2.58, 14.74, 46.61], [2.58, 12.96, 45.04], [2.58, 14.74, 43.47], [2.58, 12.97, 40.32], [0.99, 13.85, 38.75], [2.58, 12.97, 37.18], [0.98, 13.85, 34.12], [0.99, 12.02, 32.61], [0.97, 13.73, 30.97], [2.58, 11.26, 52.79], [2.58, 9.48, 51.22], [2.58, 11.26, 49.65], [0.99, 12.09, 46.61], [0.99, 10.31, 45.04], [0.99, 12.09, 43.47], [0.99, 10.32, 40.32], [2.58, 11.19, 38.75], [0.99, 10.32, 37.18], [2.58, 11.14, 34.18], [2.57, 9.37, 32.59], [2.59, 11.16, 31.04], [0.99, 8.61, 52.79], [0.99, 6.83, 51.22], [0.99, 8.61, 49.65], [2.58, 9.44, 46.61], [2.58, 7.66, 45.04], [2.58, 9.44, 43.47], [2.58, 7.67, 40.32], [0.99, 8.54, 38.75], [2.58, 7.67, 37.18], [0.98, 8.45, 34.13], [0.99, 6.73, 32.47], [0.97, 8.57, 30.99], [2.58, 5.96, 52.79], [2.58, 4.17, 51.22], [2.58, 5.96, 49.65], [0.99, 6.78, 46.61], [0.99, 5.0, 45.04], [0.99, 6.78, 43.47], [0.99, 5.01, 40.32], [2.58, 5.89, 38.75], [0.99, 5.01, 37.18], [2.58, 5.8, 34.01], [2.57, 4.07, 32.37], [2.59, 5.91, 30.86]], "largest_force_eV_per_A": 0.025}, "run_times": ["structure search with the learned potential PET-MAD and D3 (172 atoms): 230 s on 16 vCPUs (AMD EPYC).", "r²SCAN+rVV10 potentials and edges of a bulk crystal in our DFT code, 2 runs (2 to 3 atoms): 3 to 9 s each on 16 vCPUs (AMD EPYC).", "HSE06 band edges of a bulk crystal in our DFT code, 2 runs (2 to 3 atoms): 4 to 17 s each on 16 vCPUs (AMD EPYC).", "r²SCAN+rVV10 relaxation of a slab in our DFT code, 3 runs (72 to 172 atoms): 34 to 1,693 s each on 16 vCPUs (AMD EPYC, Intel Xeon).", "r²SCAN+rVV10 single point of a slab in our DFT code, 3 runs (72 to 172 atoms): 62 to 298 s each on 16 vCPUs (AMD EPYC, Intel Xeon)."]}